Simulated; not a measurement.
{"formula": "Ca4GeSb", "space_group": "P4/mmm", "property": "orbital make-up of the electronic states", "method": {"name": "r²SCAN, with Löwdin's projections of the states", "program": "our DFT code", "known_error": "In our tests on 61 crystals, our DFT code and VASP agreed within 0.05 eV on a centre and 1 point on a share nine times in ten, but another choice of orbitals often changes a share by 10 to 60% of itself, and typically moves a centre by 0.1 eV, or by 0.3 for an early metal's d and 0.7 for a metal's p."}, "notes": ["Our DFT code projects the states on free atoms' orbitals, made orthogonal by Löwdin's method, and our own script averages over energy, so counts and shares are approximate.", "A shell's centre is the mean energy of the middle 80% of its filled states, over all its element's atoms, and its marks are the means around their 10% and 90% points. Its count includes its share of the bonds, so a formally empty shell has one too.", "Energies are from the Fermi level, and states are counted down to −17 eV. A shell may have gaps between its marks, so its centre is a mean and needn't be a level. Weight in a distant band can pull a mark far out, and the centre too.", "Densities of states are of both spins, and are converged to about 5%, except beside narrow peaks and in dips. Those at the Fermi level are averaged over about 0.1 eV, so beside a steep edge they take in its tail.", "The rest of the states lies in shells that aren't named, such as most elements' outer s, or in no orbital, as between the atoms. Most metals' empty p shells aren't projected on, so their neighbours' counts and shares take in part of that weight.", "The empty d shell of Ca is projected on for the shares, and not for the counts.", "The d shell of Ca is wide enough to take in part of the neighbours' states, so its weight at the Fermi level can be too high.", "These states are calculated without spin–orbit coupling, which would split Sb 5p."], "values": {"filled_shells": {"Ge 4s": {"electrons_per_atom": 1.7, "centre_eV": -8.29, "lower_mark_eV": -8.4, "upper_mark_eV": -7.5}, "Ge 4p": {"electrons_per_atom": 4.5, "centre_eV": -1.91, "lower_mark_eV": -2.9, "upper_mark_eV": -1.6}, "Sb 5s": {"electrons_per_atom": 1.8, "centre_eV": -9.9, "lower_mark_eV": -10.0, "upper_mark_eV": -9.2}, "Sb 5p": {"electrons_per_atom": 5.0, "centre_eV": -3.05, "lower_mark_eV": -3.7, "upper_mark_eV": -2.1}}, "states_at_the_fermi_level_per_eV_per_atom": 0.45, "mean_states_per_eV_per_atom_in_ranges_from_the_fermi_level": {"−1.5 to 0 eV": 0.12, "−0.3 to 0 eV": 0.38, "0 to 0.3 eV": 0.46, "0 to 1.5 eV": 0.71}, "shares_at_the_fermi_level_percent": {"Ca 3d": 82, "Ge 4p": 3, "Sb 5p": 1, "the rest": 15}, "states_at_the_fermi_level_per_eV_per_atom_of_its_element": {"Ca 3d": 0.55, "Ge 4s": 0.008, "Ge 4p": 0.07, "Sb 5s": 0.006, "Sb 5p": 0.021}}, "structure": {"cell": {"a": 5.128, "c": 7.316}, "sites": [["Ca", "4i", 0, 0.5, 0.2332], ["Ge", "1a", 0, 0, 0], ["Sb", "1d", 0.5, 0.5, 0.5]], "relaxed_in": "r²SCAN", "starting_structure": "a guess, made by putting other elements into a known structure and scaling its cell"}, "ground_state": {"method": "r²SCAN", "program": "our DFT code", "energy_above_hull_meV_per_atom": 28, "magnetic_order": "none"}, "notes_on_the_results": {"notes": ["Within 1.5 eV of the Fermi level the density of states, per eV and atom and averaged over about 0.1 eV, is highest (1.75) at the upper end of that range. Unaveraged, it is under 0.002, as in a gap or a very light band, from about −1.28 to −0.73 eV."]}, "run_times": {"this_property": ["Our DFT code, r²SCAN single point with density of states, 2 runs (6 atoms, 245 k-points, 1,521-point k-mesh for the density of states): 25 to 30 s each on 4 vCPUs (AMD EPYC).", "Of these, the runs added for the analysis of the shells (methods run: r²SCAN) used 2.0 vCPU-minutes.", "Of these, the runs added for the analysis of the Fermi level (methods run: r²SCAN) used 1.7 vCPU-minutes.", "A calculation may also rest on runs that weren't added for it."]}}